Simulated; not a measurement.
{"series": "Light impurities in NbSi₂, at Nb vacancies", "what_changes": "the guest", "about": "These values are gathered from the members' own records, and the series may have further members that aren't given here. A pair of members is compared in the methods that have both. The methods disagree on it if two put it in opposite orders, each by more than any stated margin, and it's otherwise too close to tell if one is within that margin. Signs are counted likewise. A percentage is null where the mean size is within the margin. Agreement between methods doesn't show that they're right.", "quantities": [{"quantity": "the static solution energy from the guest's element, with the removed atom going to its own pure element, in eV", "methods_and_checks": ["Calculated in VASP, in an ideal crystal, at r²SCAN's structures, which began from learned potentials' searches. The other methods are single points. We found no sound measurement for this sort of guest and host, so these values are unchecked."], "members": [{"member": "H", "note": "The guest's element is taken as H₂ gas.", "r²SCAN": 4.26, "r²SCAN+rVV10": 4.31, "PBEsol": 3.98, "RPBE": 4.01}, {"member": "He", "note": "The guest's element is taken as He gas.", "r²SCAN": 5.13, "r²SCAN+rVV10": 5.17, "PBEsol": 4.86, "RPBE": 4.86}, {"member": "B", "note": "The guest's element is taken as α-rhombohedral B.", "r²SCAN": 4.3, "r²SCAN+rVV10": 4.4, "PBEsol": 4.37, "RPBE": 4.08}, {"member": "C", "note": "The guest's element is taken as diamond, which is not its standard state.", "r²SCAN": 5.69, "r²SCAN+rVV10": 5.8, "PBEsol": 5.76, "RPBE": 5.44}, {"member": "N", "note": "The guest's element is taken as N₂ gas.", "r²SCAN": 4.44, "r²SCAN+rVV10": 4.41, "PBEsol": 4.37, "RPBE": 4.58}, {"member": "O", "note": "The guest's element is taken as O₂ gas.", "r²SCAN": 1.99, "r²SCAN+rVV10": 1.96, "PBEsol": 1.88, "RPBE": 2.15}, {"member": "P", "note": "The guest's element is taken as P₂ gas, which is not its standard state. That vacancy isn't a plain one: with the guest a host atom leaves its site.", "r²SCAN": 3.71, "r²SCAN+rVV10": 3.53, "PBEsol": 2.98, "RPBE": 3.58}, {"member": "S", "note": "The guest's element is taken as S₂ gas, which is not its standard state. In the lowest interstitial at least one of the host's atoms has left its own site, which may take a high barrier. The values assume that such an atom stays near, though it may go off altogether and leave the guest with a vacancy. By the quicker settings, the guest in the undisturbed crystal lies about 0.5 eV higher, and would have a higher solution energy, a stronger binding to vacancies and perhaps a lower barrier, by up to that much. Its own record lists a doubt.", "r²SCAN": 4.21, "r²SCAN+rVV10": 4.08, "PBEsol": 3.69, "RPBE": 4.13}, {"member": "Cl", "note": "The guest's element is taken as Cl₂ gas. In the lowest interstitial at least one of the host's atoms has left its own site, which may take a high barrier. The values assume that such an atom stays near, though it may go off altogether and leave the guest with a vacancy. Its own record lists a doubt.", "r²SCAN": 5.88, "r²SCAN+rVV10": 5.76, "PBEsol": 5.35, "RPBE": 5.81}, {"member": "Ar", "note": "The guest's element is taken as Ar gas. In the lowest interstitial at least one of the host's atoms has left its own site, which may take a high barrier. The values assume that such an atom stays near, though it may go off altogether and leave the guest with a vacancy. Its own record lists a doubt.", "r²SCAN": 10.22, "r²SCAN+rVV10": 10.13, "PBEsol": 9.64, "RPBE": 10.03}], "agreement": {"margin": 0.03, "all methods": {"on_each_member's_sign": {"agree": 10, "disagree": 0}, "on_each_pair's_order": {"agree": 41, "disagree": 3, "too_close_to_tell": 1}}, "r²SCAN+rVV10 against r²SCAN": {"on_each_member's_sign": {"agree": 10, "disagree": 0}, "on_each_pair's_order": {"agree": 43, "disagree": 1, "too_close_to_tell": 1}, "mean_difference": -0.028, "mean_absolute_difference_as_percent_of_the_mean_size": 1.8, "mean_absolute_difference_in_changes_between_members_as_percent_of_their_mean_size": 5.5}, "PBEsol against r²SCAN": {"on_each_member's_sign": {"agree": 10, "disagree": 0}, "on_each_pair's_order": {"agree": 43, "disagree": 1, "too_close_to_tell": 1}, "mean_difference": -0.295, "mean_absolute_difference_as_percent_of_the_mean_size": 6.5, "mean_absolute_difference_in_changes_between_members_as_percent_of_their_mean_size": 15.4}, "RPBE against r²SCAN": {"on_each_member's_sign": {"agree": 10, "disagree": 0}, "on_each_pair's_order": {"agree": 43, "disagree": 2}, "mean_difference": -0.116, "mean_absolute_difference_as_percent_of_the_mean_size": 3.5, "mean_absolute_difference_in_changes_between_members_as_percent_of_their_mean_size": 8.0}}}, {"quantity": "the static binding energy of an interstitial guest to the vacancy, positive where they attract, in eV", "methods_and_checks": ["Calculated in VASP, in an ideal crystal, at r²SCAN's structures, which began from learned potentials' searches. The other methods are single points. We found no sound measurement for this sort of guest and host, so these values are unchecked."], "members": [{"member": "H", "r²SCAN": 0.5, "r²SCAN+rVV10": 0.5, "PBEsol": 0.47, "RPBE": 0.47}, {"member": "He", "r²SCAN": 3.55, "r²SCAN+rVV10": 3.61, "PBEsol": 3.47, "RPBE": 3.42}, {"member": "B", "r²SCAN": 0.61, "r²SCAN+rVV10": 0.6, "PBEsol": 0.46, "RPBE": 0.52}, {"member": "C", "r²SCAN": 1.06, "r²SCAN+rVV10": 1.05, "PBEsol": 0.88, "RPBE": 0.93}, {"member": "N", "r²SCAN": 1.02, "r²SCAN+rVV10": 1.04, "PBEsol": 0.9, "RPBE": 0.95}, {"member": "O", "r²SCAN": 1.59, "r²SCAN+rVV10": 1.6, "PBEsol": 1.62, "RPBE": 1.59}, {"member": "P", "note": "That vacancy isn't a plain one: with the guest a host atom leaves its site.", "r²SCAN": 2.3, "r²SCAN+rVV10": 2.41, "PBEsol": 2.69, "RPBE": 2.39}, {"member": "S", "note": "In the lowest interstitial at least one of the host's atoms has left its own site, which may take a high barrier. The values assume that such an atom stays near, though it may go off altogether and leave the guest with a vacancy. By the quicker settings, the guest in the undisturbed crystal lies about 0.5 eV higher, and would have a higher solution energy, a stronger binding to vacancies and perhaps a lower barrier, by up to that much. Its own record lists a doubt.", "r²SCAN": 2.97, "r²SCAN+rVV10": 3.04, "PBEsol": 3.13, "RPBE": 2.98}, {"member": "Cl", "note": "In the lowest interstitial at least one of the host's atoms has left its own site, which may take a high barrier. The values assume that such an atom stays near, though it may go off altogether and leave the guest with a vacancy. Its own record lists a doubt.", "r²SCAN": 3.48, "r²SCAN+rVV10": 3.58, "PBEsol": 3.88, "RPBE": 3.54}, {"member": "Ar", "note": "In the lowest interstitial at least one of the host's atoms has left its own site, which may take a high barrier. The values assume that such an atom stays near, though it may go off altogether and leave the guest with a vacancy. Its own record lists a doubt.", "r²SCAN": 4.34, "r²SCAN+rVV10": 4.42, "PBEsol": 4.54, "RPBE": 4.32}], "agreement": {"margin": 0.03, "all methods": {"on_each_member's_sign": {"agree": 10, "disagree": 0}, "on_each_pair's_order": {"agree": 42, "disagree": 1, "too_close_to_tell": 2}}, "r²SCAN+rVV10 against r²SCAN": {"on_each_member's_sign": {"agree": 10, "disagree": 0}, "on_each_pair's_order": {"agree": 43, "disagree": 0, "too_close_to_tell": 2}, "mean_difference": 0.043, "mean_absolute_difference_as_percent_of_the_mean_size": 2.2, "mean_absolute_difference_in_changes_between_members_as_percent_of_their_mean_size": 3.3}, "PBEsol against r²SCAN": {"on_each_member's_sign": {"agree": 10, "disagree": 0}, "on_each_pair's_order": {"agree": 42, "disagree": 1, "too_close_to_tell": 2}, "mean_difference": 0.062, "mean_absolute_difference_as_percent_of_the_mean_size": 8.1, "mean_absolute_difference_in_changes_between_members_as_percent_of_their_mean_size": 15.4}, "RPBE against r²SCAN": {"on_each_member's_sign": {"agree": 10, "disagree": 0}, "on_each_pair's_order": {"agree": 43, "disagree": 1, "too_close_to_tell": 1}, "mean_difference": -0.031, "mean_absolute_difference_as_percent_of_the_mean_size": 2.9, "mean_absolute_difference_in_changes_between_members_as_percent_of_their_mean_size": 5.5}}}]}